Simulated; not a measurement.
{"material": "P-3m1 MgCl₂(0001) on F-43m AlAs(110)", "family": "junctions of semiconductors and insulators", "design": {"substrate": "AlAs", "film": "MgCl2", "fit": 1}, "method": "One abrupt interface between two stoichiometric slabs in vacuum, at 0 K, with the film strained to the substrate. Indices are on the axes of each space group's standard setting. Each crystal was relaxed beforehand in r²SCAN+rVV10 in VASP. The learned potential PET-MAD ranked its faces and endings, and with D3 chose the arrangement, and but for magnetic metals and some other magnets set the film's thinning and inner displacements and each slab's far face, which DFT holds as they are. r²SCAN+rVV10 in our DFT code (PAW, 480 eV, dipole correction) relaxed up to 6 Å on each side of the interface, and the same atoms of each slab alone, for up to three pairs of endings. The values are those of the pair with the highest work of separation less the cost of its two cuts, which is the potential's less what the bare slabs gain in DFT. Band edges are those of the unstrained bulk crystals in HSE06, plus any spin–orbit shift from r²SCAN in VASP, lined up by the atoms' potentials in each slab's middle, and followed to the interface along any field there.", "check_against_measurements": {"summary": "The valence offsets were compared with published measurements on 103 pairs, whatever face was measured, and the conduction offsets on 40, many of them derived from measured gaps. They were 0.91 and 0.93 eV off (root mean square). Half of the valence offsets were within 0.38 eV, but 19 missed by over 1 eV, and the worst by 3.9 eV. Sorted afterwards, those with a face that is said to be made neutral by a partly filled plane, or with a warning of a field, did no better than predicting no change, and those with a gap of over 6 eV were about 1.2 eV off. The work and the dipole are unchecked. About a fifth of the library was added after this comparison: most of its magnets, ordered alloys and semimetals, every crystal of over 24 atoms, and those with Pr, Nd or a noble gas.", "properties": {"valence offset": {"bar": "missed, with a mean error in a change of 0.92 eV, against a bar of 0.35 and 1.76 for predicting no change", "least_change_taken_as_resolved": "0.95 eV"}, "conduction offset": {"bar": "missed, with a mean error in a change of 0.70 eV, against a bar of 0.35 and 1.42 for predicting no change", "least_change_taken_as_resolved": "0.95 eV"}}}, "known_limit": "Our DFT code often warns that a k-mesh, which is shifted off Γ, lacks the crystal's symmetry. For 107 bulk crystals with that warning, the HSE06 gaps were within 0.1 eV of VASP's. Its effect on the slabs is untested.", "warnings": ["Nothing tests how far the two crystals would react in time, or whether this interface could be grown. Other faces, endings or oxygen contents can give very different values."], "substrate": {"formula": "AlAs", "space_group": "F-43m", "lattice_lengths_A": [5.667, 5.667, 5.667], "face": "(110)", "cells_in_the_ending": 1, "outer_planes_before_relaxing": "AlAs, AlAs at 2.0 Å", "on_the_relaxed_bare_face": "each element's outermost atom lies at a depth of 0.0 Å for As and 0.7 Å for Al", "hse06_gap_eV": 1.98, "r2scan_rvv10_gap_without_spin_orbit_coupling_eV": 1.76, "spin_orbit_coupling_included": true, "bare_ionisation_energy_eV": 5.74, "bare_electron_affinity_eV": 3.76}, "film": {"formula": "MgCl2", "space_group": "P-3m1", "lattice_lengths_A": [3.615, 3.615, 5.845], "face": "(0001)", "cells_in_the_ending": 1, "outer_planes_before_relaxing": "Cl, Mg at 1.4 Å, Cl at 2.7 Å", "on_the_relaxed_bare_face": "each element's outermost atom lies at a depth of 0.0 Å for Cl and 1.4 Å for Mg", "note": "The lattice lengths are the unstrained crystal's, and the bare levels the strained film's.", "hse06_gap_eV": 7.0, "r2scan_rvv10_gap_without_spin_orbit_coupling_eV": 6.38, "spin_orbit_coupling_included": false, "bare_ionisation_energy_eV": 8.94, "bare_electron_affinity_eV": 1.94}, "fit": "10 cells of MgCl₂(0001) on 5 of AlAs(110), with [14-50] along [1-11], in 113.6 Å² and 210 atoms; the film is strained by +4.9% and −4.4% in the plane and +0.1% along its normal", "values": {"valence_offset_eV": -3.24, "conduction_offset_eV": 1.78, "work_of_separation_J_per_m2": 0.15, "shortest_distance_across_A": 3.53, "interface_dipole_eV": -0.04, "alignment": "straddling (type I), with the lower conduction edge in AlAs and the higher valence edge in AlAs"}, "standard_errors": {}, "definitions": {"valence_offset_eV": "The film's valence edge less the substrate's.", "conduction_offset_eV": "The film's conduction edge less the substrate's.", "work_of_separation_J_per_m2": "The energy to part the interface into two relaxed slabs, with the film still strained.", "shortest_distance_across_A": "The shortest distance between an atom of the substrate and one of the film.", "interface_dipole_eV": "How far joining raises the film's levels against the substrate's, from where a common vacuum level puts them."}, "search": ["the learned potential PET-MAD, with D3's dispersion, relaxed 32 placings, and has a work of separation of 0.16 J/m² for this one", "AlAs ends, before relaxing and in one cell of its face, in AlAs, AlAs at 2.0 Å", "MgCl₂ ends, before relaxing and in one cell of its face, in Cl, Mg at 1.4 Å, Cl at 2.7 Å"], "other_endings": [], "bonding": "shortest distance across 3.53 Å (Cl–As, the film's atom first); contacts within 1.17 times their covalent radii and 0.7 Å of both atoms' shortest: none", "structure": {"cell_A": [[-8.015, 5.667, 0.0], [-4.007, -11.334, 0.0], [0.0, 0.0, 53.76]], "symbols": "Al As Al As Al As Al As Al As Al As Al As Al As Al As Al As Al As Al As Al As Al As Al As Al As Al As Al As Al As Al As Al As Al As Al As Al As Al As Al As Al As Al As Al As Al As Al As Al As Al As Al As Al As Al As Al As Al As Al As Al As Al As Al As Al As Al As Al As Cl Mg Cl Cl Mg Cl Cl Mg Cl Cl Mg Cl Cl Mg Cl Cl Mg Cl Cl Mg Cl Cl Mg Cl Cl Mg Cl Cl Mg Cl Cl Mg Cl Cl Mg Cl Cl Mg Cl Cl Mg Cl Cl Mg Cl Cl Mg Cl Cl Mg Cl Cl Mg Cl Cl Mg Cl Cl Mg Cl Cl Mg Cl Cl Mg Cl Cl Mg Cl Cl Mg Cl Cl Mg Cl Cl Mg Cl Cl Mg Cl Cl Mg Cl Cl Mg Cl Cl Mg Cl Cl Mg Cl Cl Mg Cl Cl Mg Cl Cl Mg Cl Cl Mg Cl Cl Mg Cl Cl Mg Cl Cl Mg Cl Cl Mg Cl Cl Mg Cl", "substrate_atoms": 90, "positions_from_the_learned_potential_A": [[-8.02, -6.1, 7.56], [-6.01, -1.59, 6.88], [-6.01, -2.82, 9.0], [-8.02, -4.24, 9.11], [-8.01, -5.68, 11.11], [-6.01, -1.44, 11.08], [-6.01, -2.83, 13.1], [-8.01, -4.25, 13.1], [-8.01, -5.67, 15.1], [-6.01, -1.42, 15.1], [-6.01, -2.83, 17.1], [-8.01, -4.25, 17.1], [-8.01, -5.68, 19.09], [-6.01, -1.44, 19.12], [-6.02, -2.81, 21.2], [-8.02, -4.24, 21.09], [-8.02, -6.1, 22.64], [-6.02, -1.6, 23.32], [-8.02, -0.43, 7.56], [-6.01, 4.08, 6.88], [-6.01, 2.85, 9.0], [-8.02, 1.43, 9.11], [-8.01, -0.01, 11.11], [-6.01, 4.22, 11.08], [-6.01, 2.83, 13.1], [-8.01, 1.42, 13.1], [-8.01, 0.0, 15.1], [-10.02, -7.08, 15.1], [-6.01, 2.83, 17.1], [-8.01, 1.42, 17.1], [-8.01, -0.02, 19.09], [-6.01, 4.22, 19.12], [-6.01, 2.85, 21.2], [-8.02, 1.42, 21.09], [-8.02, -0.43, 22.65], [-6.01, 4.07, 23.32], [-4.01, -6.1, 7.56], [-2.01, -1.59, 6.88], [-2.0, -2.82, 9.0], [-4.01, -4.24, 9.11], [-4.01, -5.68, 11.11], [-2.0, -1.44, 11.08], [-2.0, -2.83, 13.1], [-4.01, -4.25, 13.1], [-4.01, -5.67, 15.1], [-2.0, -1.42, 15.1], [-2.0, -2.83, 17.1], [-4.01, -4.25, 17.1], [-4.01, -5.68, 19.09], [-2.0, -1.44, 19.12], [-2.0, -2.82, 21.19], [-4.01, -4.24, 21.09], [-4.02, -6.09, 22.64], [-2.0, -1.61, 23.31], [-4.01, -0.43, 7.56], [-6.01, -7.25, 6.88], [-6.01, -8.49, 9.0], [-4.01, 1.43, 9.11], [-4.01, -0.01, 11.11], [-6.01, -7.11, 11.08], [-6.01, -8.5, 13.1], [-4.01, 1.42, 13.1], [-4.01, 0.0, 15.1], [-6.01, -7.08, 15.1], [-6.01, -8.5, 17.1], [-4.01, 1.42, 17.1], [-4.01, -0.01, 19.09], [-6.01, -7.11, 19.13], [-6.02, -8.49, 21.2], [-4.01, 1.41, 21.1], [-4.01, -0.44, 22.66], [-6.02, -7.26, 23.31], [-8.02, 5.24, 7.56], [-10.02, -1.59, 6.88], [-10.02, -2.82, 9.0], [-4.01, -9.91, 9.11], [-8.01, 5.65, 11.11], [-10.02, -1.44, 11.08], [-10.02, -2.83, 13.1], [-4.01, -9.92, 13.1], [-4.01, -11.33, 15.1], [-10.02, -1.42, 15.1], [-10.02, -2.83, 17.1], [-4.01, -9.92, 17.1], [-8.01, 5.65, 19.09], [-10.02, -1.44, 19.12], [-10.03, -2.81, 21.2], [-4.01, -9.91, 21.1], [-8.01, 5.23, 22.65], [-10.04, -1.58, 23.32], [-4.04, 0.53, 46.88], [-5.51, 2.02, 45.51], [-6.19, 0.11, 44.15], [-4.12, 0.4, 41.08], [-5.59, 1.9, 39.71], [-6.26, -0.01, 38.35], [-4.12, 0.4, 35.23], [-5.59, 1.9, 33.86], [-6.26, -0.01, 32.49], [-4.2, 0.3, 29.43], [-5.68, 1.78, 28.07], [-6.35, -0.13, 26.7], [-0.43, -0.61, 46.88], [-1.91, 0.89, 45.51], [-2.58, -1.02, 44.15], [-0.51, -0.74, 41.08], [-1.98, 0.76, 39.71], [-2.65, -1.14, 38.35], [-0.51, -0.74, 35.23], [-1.98, 0.76, 33.86], [-2.65, -1.14, 32.49], [-0.59, -0.83, 29.41], [-2.08, 0.65, 28.06], [-2.77, -1.26, 26.73], [-3.23, -2.87, 46.88], [-4.71, -1.38, 45.51], [-5.39, -3.29, 44.15], [-3.31, -3.0, 41.08], [-4.79, -1.5, 39.71], [-5.46, -3.41, 38.35], [-3.31, -3.0, 35.23], [-4.79, -1.5, 33.86], [-5.46, -3.41, 32.49], [-3.39, -3.13, 29.44], [-4.88, -1.63, 28.1], [-5.52, -3.54, 26.7], [-6.04, -5.14, 46.88], [-7.52, -3.65, 45.51], [-8.19, -5.55, 44.15], [-6.12, -5.27, 41.08], [-7.59, -3.77, 39.71], [-8.26, -5.67, 38.35], [-6.12, -5.27, 35.23], [-7.59, -3.77, 33.86], [-8.26, -5.67, 32.49], [-6.2, -5.4, 29.41], [-7.66, -3.9, 28.07], [-8.33, -5.79, 26.64], [-8.84, -7.41, 46.88], [-10.32, -5.91, 45.51], [-6.99, 3.51, 44.15], [-8.92, -7.54, 41.08], [-10.4, -6.04, 39.71], [-7.06, 3.39, 38.35], [-8.92, -7.54, 35.23], [-10.4, -6.04, 33.86], [-7.06, 3.39, 32.49], [-8.99, -7.64, 29.39], [-10.49, -6.16, 28.03], [-7.18, 3.26, 26.69], [-7.64, 1.66, 46.88], [-1.1, -2.51, 45.51], [-1.78, -4.42, 44.15], [-7.72, 1.53, 41.08], [-1.18, -2.64, 39.71], [-1.85, -4.54, 38.35], [-7.72, 1.53, 35.23], [-1.18, -2.64, 33.86], [-1.85, -4.54, 32.49], [-7.8, 1.42, 29.44], [-1.27, -2.76, 28.08], [-1.93, -4.67, 26.68], [-2.43, -6.27, 46.88], [-3.91, -4.78, 45.51], [-4.58, -6.69, 44.15], [-2.51, -6.4, 41.08], [-3.98, -4.9, 39.71], [-4.66, -6.81, 38.35], [-2.51, -6.4, 35.23], [-3.98, -4.9, 33.86], [-4.66, -6.81, 32.49], [-2.59, -6.53, 29.43], [-4.06, -5.03, 28.08], [-4.7, -6.92, 26.68], [-5.24, -8.54, 46.88], [-6.71, -7.05, 45.51], [-3.38, 2.38, 44.15], [-5.32, -8.67, 41.08], [-6.79, -7.17, 39.71], [-3.46, 2.26, 38.35], [-5.32, -8.67, 35.23], [-6.79, -7.17, 33.86], [-3.46, 2.26, 32.49], [-5.39, -8.78, 29.39], [-6.87, -7.3, 28.02], [-3.55, 2.13, 26.65], [-6.84, -1.74, 46.88], [-8.32, -0.24, 45.51], [-8.99, -2.15, 44.15], [-6.92, -1.87, 41.08], [-8.39, -0.37, 39.71], [-9.07, -2.27, 38.35], [-6.92, -1.87, 35.23], [-8.39, -0.37, 33.86], [-9.07, -2.27, 32.49], [-6.99, -1.99, 29.44], [-8.48, -0.49, 28.09], [-9.11, -2.4, 26.71], [-9.65, -4.01, 46.88], [-3.11, -8.18, 45.51], [-3.78, -10.09, 44.15], [-9.73, -4.14, 41.08], [-3.18, -8.3, 39.71], [-3.86, -10.21, 38.35], [-9.73, -4.14, 35.23], [-3.18, -8.3, 33.86], [-3.86, -10.21, 32.49], [-9.81, -4.27, 29.4], [-3.25, -8.43, 28.04], [-3.94, -10.33, 26.64]], "relaxed_positions_A": [[-8.02, -6.1, 7.56], [-6.01, -1.59, 6.88], [-6.01, -2.82, 9.0], [-8.02, -4.24, 9.11], [-8.01, -5.68, 11.11], [-6.01, -1.44, 11.08], [-6.01, -2.83, 13.1], [-8.01, -4.25, 13.1], [-8.01, -5.67, 15.1], [-6.01, -1.42, 15.1], [-6.01, -2.83, 17.1], [-8.01, -4.25, 17.1], [-8.02, -5.68, 19.09], [-6.01, -1.44, 19.12], [-6.01, -2.81, 21.19], [-8.02, -4.23, 21.1], [-8.02, -6.08, 22.65], [-6.02, -1.59, 23.32], [-8.02, -0.43, 7.56], [-6.01, 4.08, 6.88], [-6.01, 2.85, 9.0], [-8.02, 1.43, 9.11], [-8.01, -0.01, 11.11], [-6.01, 4.22, 11.08], [-6.01, 2.83, 13.1], [-8.01, 1.42, 13.1], [-8.01, 0.0, 15.1], [-10.02, -7.08, 15.1], [-6.01, 2.83, 17.1], [-8.01, 1.42, 17.1], [-8.02, -0.01, 19.09], [-6.01, 4.23, 19.13], [-6.01, 2.85, 21.2], [-8.01, 1.43, 21.1], [-8.02, -0.42, 22.66], [-6.01, 4.08, 23.32], [-4.01, -6.1, 7.56], [-2.01, -1.59, 6.88], [-2.0, -2.82, 9.0], [-4.01, -4.24, 9.11], [-4.01, -5.68, 11.11], [-2.0, -1.44, 11.08], [-2.0, -2.83, 13.1], [-4.01, -4.25, 13.1], [-4.01, -5.67, 15.1], [-2.0, -1.42, 15.1], [-2.0, -2.83, 17.1], [-4.01, -4.25, 17.1], [-4.01, -5.68, 19.09], [-2.0, -1.44, 19.12], [-2.0, -2.82, 21.18], [-4.01, -4.23, 21.09], [-4.02, -6.08, 22.65], [-2.0, -1.6, 23.31], [-4.01, -0.43, 7.56], [-6.01, -7.25, 6.88], [-6.01, -8.49, 9.0], [-4.01, 1.43, 9.11], [-4.01, -0.01, 11.11], [-6.01, -7.11, 11.08], [-6.01, -8.5, 13.1], [-4.01, 1.42, 13.1], [-4.01, 0.0, 15.1], [-6.01, -7.08, 15.1], [-6.01, -8.5, 17.1], [-4.01, 1.42, 17.1], [-4.01, -0.01, 19.09], [-6.01, -7.11, 19.13], [-6.02, -8.48, 21.19], [-4.01, 1.42, 21.1], [-4.01, -0.43, 22.66], [-6.02, -7.25, 23.32], [-8.02, 5.24, 7.56], [-10.02, -1.59, 6.88], [-10.02, -2.82, 9.0], [-4.01, -9.91, 9.11], [-8.01, 5.65, 11.11], [-10.02, -1.44, 11.08], [-10.02, -2.83, 13.1], [-4.01, -9.92, 13.1], [-4.01, -11.33, 15.1], [-10.02, -1.42, 15.1], [-10.02, -2.83, 17.1], [-4.01, -9.92, 17.1], [-8.01, 5.66, 19.09], [-10.02, -1.44, 19.13], [-10.03, -2.81, 21.19], [-4.01, -9.91, 21.1], [-8.01, 5.25, 22.66], [-10.04, -1.58, 23.32], [-4.04, 0.54, 46.91], [-5.51, 2.04, 45.53], [-6.19, 0.13, 44.17], [-4.12, 0.41, 41.1], [-5.59, 1.91, 39.73], [-6.26, 0.01, 38.37], [-4.12, 0.41, 35.25], [-5.59, 1.91, 33.88], [-6.26, 0.01, 32.52], [-4.2, 0.3, 29.45], [-5.68, 1.78, 28.07], [-6.35, -0.13, 26.72], [-0.43, -0.59, 46.91], [-1.91, 0.9, 45.53], [-2.58, -1.01, 44.17], [-0.51, -0.72, 41.1], [-1.98, 0.78, 39.73], [-2.65, -1.12, 38.37], [-0.51, -0.72, 35.25], [-1.98, 0.78, 33.88], [-2.65, -1.12, 32.52], [-0.58, -0.84, 29.43], [-2.07, 0.65, 28.06], [-2.77, -1.27, 26.74], [-3.23, -2.86, 46.91], [-4.71, -1.36, 45.53], [-5.39, -3.27, 44.17], [-3.31, -2.99, 41.1], [-4.79, -1.49, 39.73], [-5.46, -3.39, 38.37], [-3.31, -2.99, 35.25], [-4.79, -1.49, 33.88], [-5.46, -3.39, 32.52], [-3.39, -3.13, 29.46], [-4.88, -1.63, 28.09], [-5.53, -3.54, 26.71], [-6.04, -5.13, 46.91], [-7.52, -3.63, 45.53], [-8.19, -5.54, 44.17], [-6.12, -5.26, 41.1], [-7.59, -3.76, 39.73], [-8.26, -5.66, 38.37], [-6.12, -5.26, 35.25], [-7.59, -3.76, 33.88], [-8.26, -5.66, 32.52], [-6.2, -5.41, 29.43], [-7.66, -3.9, 28.07], [-8.34, -5.79, 26.65], [-8.84, -7.39, 46.91], [-10.32, -5.9, 45.53], [-6.99, 3.53, 44.17], [-8.92, -7.52, 41.1], [-10.4, -6.02, 39.73], [-7.06, 3.41, 38.37], [-8.92, -7.52, 35.25], [-10.4, -6.02, 33.88], [-7.06, 3.41, 32.52], [-8.99, -7.64, 29.4], [-10.48, -6.16, 28.03], [-7.18, 3.26, 26.7], [-7.64, 1.67, 46.91], [-1.1, -2.5, 45.53], [-1.78, -4.41, 44.17], [-7.72, 1.55, 41.1], [-1.18, -2.62, 39.73], [-1.85, -4.53, 38.37], [-7.72, 1.55, 35.25], [-1.18, -2.62, 33.88], [-1.85, -4.53, 32.52], [-7.81, 1.42, 29.45], [-1.27, -2.76, 28.08], [-1.93, -4.67, 26.7], [-2.43, -6.26, 46.91], [-3.91, -4.76, 45.53], [-4.58, -6.67, 44.17], [-2.51, -6.39, 41.1], [-3.99, -4.89, 39.73], [-4.66, -6.79, 38.37], [-2.51, -6.39, 35.25], [-3.99, -4.89, 33.88], [-4.66, -6.79, 32.52], [-2.59, -6.53, 29.44], [-4.06, -5.03, 28.08], [-4.71, -6.92, 26.69], [-5.24, -8.53, 46.91], [-6.71, -7.03, 45.53], [-3.38, 2.39, 44.17], [-5.32, -8.66, 41.1], [-6.79, -7.16, 39.73], [-3.46, 2.28, 38.37], [-5.32, -8.66, 35.25], [-6.79, -7.16, 33.88], [-3.46, 2.28, 32.52], [-5.39, -8.78, 29.41], [-6.86, -7.29, 28.02], [-3.55, 2.13, 26.66], [-6.84, -1.73, 46.91], [-8.32, -0.23, 45.53], [-8.99, -2.14, 44.17], [-6.92, -1.85, 41.1], [-8.39, -0.36, 39.73], [-9.07, -2.26, 38.37], [-6.92, -1.85, 35.25], [-8.39, -0.36, 33.88], [-9.07, -2.26, 32.52], [-6.99, -2.0, 29.46], [-8.47, -0.49, 28.09], [-9.12, -2.4, 26.72], [-9.65, -3.99, 46.91], [-3.11, -8.16, 45.53], [-3.78, -10.07, 44.17], [-9.73, -4.12, 41.1], [-3.18, -8.29, 39.73], [-3.86, -10.19, 38.37], [-9.73, -4.12, 35.25], [-3.18, -8.29, 33.88], [-3.86, -10.19, 32.52], [-9.81, -4.27, 29.42], [-3.25, -8.43, 28.04], [-3.94, -10.33, 26.65]], "largest_force_eV_per_A": 0.021}, "run_times": ["structure search with the learned potential PET-MAD and D3 (210 atoms): 376 s on 16 vCPUs (AMD EPYC).", "r²SCAN+rVV10 potentials and edges of a bulk crystal in our DFT code, 2 runs (2 to 3 atoms): 4 s each on 16 vCPUs (AMD EPYC).", "HSE06 band edges of a bulk crystal in our DFT code, 2 runs (2 to 3 atoms): 5 to 6 s each on 16 vCPUs (AMD EPYC).", "r²SCAN+rVV10 relaxation of a slab in our DFT code, 3 runs (90 to 210 atoms): 43 to 281 s each on 16 vCPUs (AMD EPYC, Intel Xeon).", "r²SCAN+rVV10 single point of a slab in our DFT code, 3 runs (90 to 210 atoms): 48 to 201 s each on 16 vCPUs (AMD EPYC, Intel Xeon)."]}